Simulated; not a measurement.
{"formula": "Hf3VIr12", "space_group": "P4/mmm", "property": "plasma frequency and Fermi velocity", "method": {"name": "r²SCAN", "program": "The DFT code and BoltzTraP2 26.3.1", "known_error": "In our tests on 28 metals, its plasma frequencies missed the measured ones by 13% in the median and were mostly too high, most of all in the magnets Fe and FeSn, at 1.7 and 2.6 times the measured."}, "notes": ["BoltzTraP2 interpolated the bands from 1467 irreducible k-points. The sums over the Fermi surface are at 300 K, without spin–orbit coupling. The plasma frequency is Drude's, unscreened. All electrons are taken to have one mean free path λ, which isn't calculated. Correlations that make electrons heavier are left out."], "values": {"plasma_frequency_eV": 5.04, "rms_fermi_velocity_1e5_m_per_s": 4.99, "resistivity_times_mean_free_path_1e-16_ohm_m2": 10.4, "lowest_plasma_frequency_eV": 4.39, "highest_plasma_frequency_eV": 5.34, "resistivity_times_mean_free_path_along_best_axis_1e-16_ohm_m2": 9.34, "resistivity_times_mean_free_path_along_worst_axis_1e-16_ohm_m2": 13.4}, "structure": {"cell": {"a": 3.908, "c": 15.658}, "sites": [["Hf", "1a", 0, 0, 0], ["Hf", "2g", 0, 0, 0.2525], ["V", "1b", 0, 0, 0.5], ["Ir", "1c", 0.5, 0.5, 0], ["Ir", "1d", 0.5, 0.5, 0.5], ["Ir", "2h", 0.5, 0.5, 0.2542], ["Ir", "4i", 0, 0.5, 0.1273], ["Ir", "4i", 0, 0.5, 0.3833]], "relaxed_in": "r²SCAN", "starting_structure": "a guess, made by putting other elements into another crystal's structure, and relaxing or resizing it with learned potentials"}, "ground_state": {"method": "r²SCAN", "program": "dft", "energy_above_hull_meV_per_atom": 1, "magnetic_order": "none"}, "notes_on_the_results": {"notes": ["The plasma frequency is 5.34 eV in the ab plane and 4.39 along c, with a root mean square of 5.04. On their own k-mesh, these sums have 0.59 states per eV and atom at the Fermi level.", "The resistivity times λ is 9.34 × 10⁻¹⁶ Ω m² in the ab plane and 13.4 along c, with a harmonic mean of 10.4."]}, "run_times": {"this_property": ["r²SCAN single point with band energies, 11 runs (16 atoms, 196 k-points): from 6 s (bands at 44 k-points) to 74 s (bands at 320 k-points) on 16 vCPUs, summing to 6.6 min.", "BoltzTraP2, band interpolation and Boltzmann transport, 5 runs (16 atoms): from 5 s (17 bands, 44 irreducible k-points) to 24 s (18 bands, 1,467 irreducible k-points) on 4 vCPUs (AMD EPYC), summing to 50 s.", "Together these used 1.8 vCPU-hours."]}}